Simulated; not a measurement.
{"property": "how strain changes a point defect's energies", "host": "zinc-blende ZnTe", "formula": "ZnTe", "defect": "P on a site of Te", "symbol": "P_Te", "method": "Plane-wave PAW DFT, in a supercell of 256 sites with one k-point away from Γ, Gaussian smearing of 0.01 eV and no symmetry, at 0 K and without vibrations, dispersion or spin–orbit coupling. Each charge starts from its own lowest site, structure and spin, which a search of many sites, rebonded shapes and random moves had found in r²SCAN and HSE06, without strain and with an older build. HSE06 relaxed the atoms to 0.005 eV/Å without strain, and to 0.01 at each strain of the series. DD-r²SCAN and r²SCAN each moved the atoms again, without strain. Each method has its own lattice and elastic constants, and its cutoff's middle is 390 eV in HSE06, 450 eV in DD-r²SCAN and 450 eV in r²SCAN. DD-r²SCAN is a dielectric-dependent global hybrid on r²SCAN, whose 12.7% of exact exchange is the inverse of r²SCAN's optical permittivity. G₀W₀ gives only the slope of the host's gap, on r²SCAN's orbitals and lattice and among 6×6×6 k-points. Each relaxed cell was searched for lower electronic states. A strained one starts from the unstrained structure and magnetic order, so another form may come lower under strain. Dipoles come from the stress less the perfect supercell's, averaged over the defect's own symmetry. Charged formation energies have Kumagai and Oba's correction, with r²SCAN's static permittivity and its slope in the strain. Their dipoles take the band edge's own slope, in place of the program's estimated offset.", "known_error": "Against measurements, and as a share of their mean size, HSE06 missed the volumes of 12 dopants in Si, Ge, GaAs and diamond by 20% on average, the pressure shifts of 16 levels in Si, Ge, GaAs and InP by 19%, and the traceless dipoles of 6 defects in Si and diamond by 26%, with every clear sign right. Most of those levels' shifts are largely the band's own. No other host was checked, and so no oxide or nitride.", "definitions": "Strain and stress are positive in tension. The conventional cell's a lies along x and its b in the plane of x and y, and tensors are listed as xx, yy, zz, yz, xz and xy. The elastic dipole is minus the formation energy's slope in the strain, with the atoms' chemical potentials fixed. The relaxation volume is that energy's slope in the pressure, where 1 Å³ is 6.24 meV/GPa. It's the crystal's change of volume at a fixed number of sites. An atom's listed neighbours are only its nearest, and may leave out bonds that are over about a tenth longer. A charged defect's values depend on where its electrons go, and have the Fermi level tied to the valence band's top unless they name the conduction band. Where a strain splits either edge, dipoles and slopes take its mean, while the series takes the highest valence state and the lowest conduction one. Under biaxial strain the crystal is a film on the named plane with a free face, and under uniaxial stress a bar along the named direction with free sides, both by linear elasticity.", "notes": [], "host_crystal": {"space_group": "F-43m", "a_b_c_Å": {"HSE06": [6.146, 6.146, 6.146], "DD-r²SCAN": [6.111, 6.111, 6.111], "r²SCAN": [6.114, 6.114, 6.114]}, "volume_per_atom_Å3": {"HSE06": 29.02, "DD-r²SCAN": 28.53, "r²SCAN": 28.57}, "bulk_modulus_GPa": {"HSE06": 48, "DD-r²SCAN": 51, "r²SCAN": 50}, "elastic_constants_in_HSE06_GPa": {"C11": 69, "C12": 37, "C44": 32}, "band_gap_eV": {"HSE06": 2.16, "DD-r²SCAN": 2.5, "r²SCAN": 1.8}, "gap_under_pressure_meV_per_GPa": {"HSE06": 109.3, "DD-r²SCAN": 105.4, "r²SCAN": 101.0, "G₀W₀": 112.7}, "dipole_to_add_per_unit_charge_for_the_conduction_band_in_HSE06_eV": [5.2, 5.2, 5.2, 0.0, 0.0, 0.0]}, "states": [{"charge": -1, "net_spin_μB": 0, "structure_in_HSE06": {"point_group_within_0.04_Å": "-43m", "in_words": "One P has 4 Zn at 2.34 Å, and lies on a site of Te, which in the perfect crystal has 4 neighbours at a mean 2.66 Å. The host's other largest moves are Zn by 0.32 Å, Zn by 0.32 Å, Zn by 0.32 Å and Zn by 0.32 Å.", "nearest_atoms_Å": ["P 0.00 0.00 0.00", "Zn -1.35 -1.35 1.35", "Zn -1.35 1.35 -1.35", "Zn 1.35 1.35 1.35", "Zn 1.35 -1.35 -1.35"]}, "Bader_charges_and_volumes_in_HSE06": "P -0.92 e and 29.5 Å³; the perfect host's Te -0.64 e and 41.0 Å³; the perfect host's Zn +0.64 e and 17.0 Å³", "elastic_dipole_eV": {"HSE06": [-6.2, -6.2, -6.2, 0.0, 0.0, 0.0], "DD-r²SCAN": [-6.7, -6.7, -6.7, 0.0, 0.0, 0.0], "r²SCAN": [-6.7, -6.7, -6.7, 0.0, 0.0, 0.0]}, "relaxation_volume_Å3": {"HSE06": -21.1, "DD-r²SCAN": -21.0, "r²SCAN": -21.5}, "relaxation_volume_with_the_Fermi_level_at_the_conduction_band_Å3": {"HSE06": -38.6, "DD-r²SCAN": -37.9, "r²SCAN": -37.7}, "slopes_of_the_formation_energy": {"meV_per_%_of_biaxial_strain": {"(0 0 1)": {"HSE06": 58, "DD-r²SCAN": 61, "r²SCAN": 61}}, "meV_per_%_of_strain_under_uniaxial_stress": {"[1 1 0]": {"HSE06": 28, "DD-r²SCAN": 30, "r²SCAN": 30}}}}], "agreement_of_the_methods": "Each of the defect's volumes and slopes has 3 methods. Of the 4 that aren't close to zero, they agree on every sign, and their range is a median 4% of the largest size.", "series_in_HSE06": {"hydrostatic_pressure": {"volume_change_%": [-1.5, 0.0, 1.5], "pressure_GPa": [0.74, 0.0, -0.69], "band_gap_eV": [2.234, 2.156, 2.078], "charge_-1": {"change_in_formation_energy_meV": [-96, 0, 91], "mean_distance_from_P_to_its_4_nearest_Zn_Å": [2.327, 2.337, 2.347]}}, "biaxial_strain_on_(0 0 1)": {"strain_%": [-2.0, -1.0, 0.0, 1.0, 2.0], "stress_GPa": [-1.41, -0.68, 0.0, 0.64, 1.24], "volume_change_per_unit_strain": 0.93, "band_gap_eV": [2.187, 2.174, 2.156, 2.055, 1.957], "rise_of_the_valence_top_beyond_its_mean_slope_meV": [60, 29, 0, 51, 98], "what_spin–orbit_coupling_would_add_to_that_rise_meV": [3, 2, 0, -24, -44], "charge_-1": {"change_in_formation_energy_meV": [-179, -87, 0, 6, 15], "mean_distance_from_P_to_its_4_nearest_Zn_Å": [2.325, 2.331, 2.337, 2.343, 2.349]}}, "uniaxial_stress_along_[1 1 0]": {"strain_%": [-1.0, 0.0, 1.0], "stress_GPa": [-0.66, 0.0, 0.64], "volume_change_per_unit_strain": 0.46, "band_gap_eV": [2.129, 2.156, 2.106], "rise_of_the_valence_top_beyond_its_mean_slope_meV": [48, 0, 25], "what_spin–orbit_coupling_would_add_to_that_rise_meV": [-22, 0, -2], "charge_-1": {"change_in_formation_energy_meV": [-77, 0, 3], "mean_distance_from_P_to_its_4_nearest_Zn_Å": [2.334, 2.337, 2.34]}}}, "run_times": ["HSE06 relaxation and search for lower states of the perfect supercell, in the DFT code (256 atoms): 110 s on one H100.", "HSE06 relaxation and search for lower states, in the DFT code (256 atoms): 119 s on one H100.", "HSE06 relaxations and searches for lower states under strain of the perfect supercell, in the DFT code, 3 runs (256 atoms): 215 to 430 s each on one H100.", "HSE06 relaxations and searches for lower states under strain, in the DFT code (256 atoms): 869 s on one H100.", "DD-r²SCAN relaxation and search for lower states of the perfect supercell, in the DFT code (256 atoms): 155 s on one H100.", "DD-r²SCAN relaxation and search for lower states, in the DFT code (256 atoms): 151 s on one H100.", "r²SCAN relaxation and search for lower states of the perfect supercell, in the DFT code (256 atoms): 494 s on 32 vCPUs (AMD EPYC).", "r²SCAN relaxation and search for lower states, in the DFT code (256 atoms): 603 s on 32 vCPUs (AMD EPYC 9755)."]}